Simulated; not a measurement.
{"material": "Pnma GdScO₃(100) on Pm-3m SrTiO₃(110)", "family": "junctions of semiconductors and insulators", "design": {"substrate": "SrTiO3", "film": "GdScO3", "fit": 1}, "method": "One abrupt interface between two stoichiometric slabs in vacuum, at 0 K, with the film strained to the substrate. Indices are on the axes of each space group's standard setting. Each crystal was relaxed beforehand in r²SCAN+rVV10 in VASP. The learned potential PET-MAD ranked its faces and endings, and with D3 chose the arrangement, and but for magnetic metals and some other magnets set the film's thinning and inner displacements and each slab's far face, which DFT holds as they are. r²SCAN+rVV10 in our DFT code (PAW, 480 eV, dipole correction) relaxed up to 6 Å on each side of the interface, and the same atoms of each slab alone, for up to three pairs of endings. The values are those of the pair with the highest work of separation less the cost of its two cuts, which is the potential's less what the bare slabs gain in DFT. Band edges are those of the unstrained bulk crystals in HSE06, plus any spin–orbit shift from r²SCAN in VASP, lined up by the atoms' potentials in each slab's middle, and followed to the interface along any field there.", "check_against_measurements": {"summary": "The valence offsets were compared with published measurements on 103 pairs, whatever face was measured, and the conduction offsets on 40, many of them derived from measured gaps. They were 0.91 and 0.93 eV off (root mean square). Half of the valence offsets were within 0.38 eV, but 19 missed by over 1 eV, and the worst by 3.9 eV. Sorted afterwards, those with a face that is said to be made neutral by a partly filled plane, or with a warning of a field, did no better than predicting no change, and those with a gap of over 6 eV were about 1.2 eV off. The work and the dipole are unchecked. About a fifth of the library was added after this comparison: most of its magnets, ordered alloys and semimetals, every crystal of over 24 atoms, and those with Pr, Nd or a noble gas.", "properties": {"valence offset": {"bar": "missed, with a mean error in a change of 0.92 eV, against a bar of 0.35 and 1.76 for predicting no change", "least_change_taken_as_resolved": "0.95 eV"}, "conduction offset": {"bar": "missed, with a mean error in a change of 0.70 eV, against a bar of 0.35 and 1.42 for predicting no change", "least_change_taken_as_resolved": "0.95 eV"}}}, "known_limit": "Where our DFT code holds a lanthanide's 4f shell in the core, it uses pslibrary's PAW files with an added f projector. That projector was set by agreement with VASP, so a repeat in VASP isn't wholly independent.", "warnings": ["The 4f electrons of Gd are held in the core, as for a trivalent atom, by pslibrary's PAW files with an added f projector that was set by agreement with VASP.", "Nothing tests how far the two crystals would react in time, or whether this interface could be grown. Other faces, endings or oxygen contents can give very different values."], "caution": "Some of these results are doubtful; see the notes after them.", "substrate": {"formula": "SrTiO3", "space_group": "Pm-3m", "lattice_lengths_A": [3.902, 3.902, 3.902], "face": "(110)", "cells_in_the_ending": 1, "outer_planes_before_relaxing": "O, SrTiO at 1.4 Å, O₂ at 2.8 Å (the cut goes through a plane of O₂, and leaves it partly filled, with O)", "on_the_relaxed_bare_face": "each element's outermost atom lies at a depth of 0.0 Å for O, 1.0 Å for Ti and 1.0 Å for Sr", "hse06_gap_eV": 3.34, "r2scan_rvv10_gap_without_spin_orbit_coupling_eV": 2.27, "spin_orbit_coupling_included": true, "bare_ionisation_energy_eV": 7.16, "bare_electron_affinity_eV": 3.83}, "film": {"formula": "GdScO3", "space_group": "Pnma", "lattice_lengths_A": [5.74, 7.91, 5.451], "face": "(100)", "cells_in_the_ending": 1, "outer_planes_before_relaxing": "O₂, GdO at 0.8 Å, Sc₂O at 1.2 Å, Gd at 1.5 Å", "on_the_relaxed_bare_face": "each element's outermost atom lies at a depth of 0.0 Å for O, 0.7 Å for Gd and 0.9 Å for Sc", "note": "The lattice lengths are the unstrained crystal's, and the bare levels the strained film's.", "hse06_gap_eV": 6.28, "r2scan_rvv10_gap_without_spin_orbit_coupling_eV": 5.03, "spin_orbit_coupling_included": true, "bare_ionisation_energy_eV": 7.1, "bare_electron_affinity_eV": 0.82}, "fit": "1 cell of GdScO₃(100) on 2 of SrTiO₃(110), with [001] along [1-10], in 43.1 Å² and 140 atoms; the film is strained by +1.2% and −1.3% in the plane and +0.1% along its normal", "values": {"valence_offset_eV": -0.21, "conduction_offset_eV": 2.74, "work_of_separation_J_per_m2": 2.88, "shortest_distance_across_A": 1.98, "interface_dipole_eV": -0.27, "alignment": "straddling (type I), with the lower conduction edge in SrTiO₃ and the higher valence edge in SrTiO₃"}, "standard_errors": {}, "definitions": {"valence_offset_eV": "The film's valence edge less the substrate's.", "conduction_offset_eV": "The film's conduction edge less the substrate's.", "work_of_separation_J_per_m2": "The energy to part the interface into two relaxed slabs, with the film still strained.", "shortest_distance_across_A": "The shortest distance between an atom of the substrate and one of the film.", "interface_dipole_eV": "How far joining raises the film's levels against the substrate's, from where a common vacuum level puts them."}, "search": ["the learned potential PET-MAD, with D3's dispersion, relaxed 32 placings, and has a work of separation of 2.96 J/m² for this one", "SrTiO₃ ends, before relaxing and in one cell of its face, in O, SrTiO at 1.4 Å, O₂ at 2.8 Å (the cut goes through a plane of O₂, and leaves it partly filled, with O)", "GdScO₃ ends, before relaxing and in one cell of its face, in O₂, GdO at 0.8 Å, Sc₂O at 1.2 Å, Gd at 1.5 Å", "the potential has no spin, and was given Y in place of Gd"], "other_endings": [], "bonding": "shortest distance across 1.98 Å (O–Ti, the film's atom first); contacts within 1.17 times their covalent radii and 0.7 Å of both atoms' shortest: O–Ti 4.6 per nm² at 1.98 Å, Sc–O 4.6 per nm² at 2.08 Å, Gd–O 7.0 per nm² at 2.41–2.48 Å, O–Sr 2.3 per nm² at 2.62 Å", "structure": {"cell_A": [[0.0, 5.518, 0.0], [-7.804, 0.0, 0.0], [0.0, 0.0, 51.84]], "symbols": "O Sr Ti O O O Sr Ti O O O Sr Ti O O O Sr Ti O O O Sr Ti O O O Sr Ti O O O Sr Ti O O O Sr Ti O O O Sr Ti O O O Sr Ti O O O Sr Ti O O O Sr Ti O O O Sr Ti O O O Sr Ti O O O O Gd O Sc Sc O Gd O O O O Gd O Sc Sc O Gd O O O O Gd O Sc Sc O Gd O O O O Gd O Sc Sc O Gd O O O O Gd O Sc Sc O Gd O O O O Gd O Sc Sc O Gd O O O O Gd O Sc Sc O Gd O O", "substrate_atoms": 70, "positions_from_the_learned_potential_A": [[-1.95, 4.44, 6.78], [-3.9, 0.07, 7.86], [-1.95, 3.03, 7.8], [-3.9, 2.6, 7.68], [-1.95, 1.2, 9.09], [-1.95, 3.96, 9.35], [-3.9, 2.79, 10.63], [-1.95, 0.07, 10.58], [-3.9, 5.5, 10.59], [-1.95, 4.14, 11.97], [-1.95, 1.38, 11.97], [-3.9, 0.0, 13.35], [-1.95, 2.76, 13.35], [-3.9, 2.76, 13.35], [-1.95, 1.38, 14.73], [-1.95, 4.14, 14.73], [-3.9, 2.76, 16.11], [-1.95, 0.0, 16.11], [-3.9, 0.0, 16.11], [-1.95, 4.14, 17.49], [-1.95, 1.38, 17.49], [-3.9, 0.0, 18.87], [-1.95, 2.76, 18.87], [-3.9, 2.76, 18.87], [-2.0, 1.41, 20.3], [-1.92, 4.18, 20.21], [-3.92, 2.76, 21.64], [-1.99, 5.51, 21.62], [-3.89, 5.39, 21.65], [-1.78, 4.03, 22.91], [-2.06, 1.29, 23.11], [-3.91, 0.06, 24.43], [-2.0, 2.81, 24.4], [-3.9, 3.04, 24.29], [-1.55, 4.23, 25.57], [-5.85, 4.44, 6.78], [-7.8, 0.07, 7.86], [-5.85, 3.03, 7.8], [-7.8, 2.6, 7.68], [-5.85, 1.2, 9.09], [-5.85, 3.96, 9.35], [-7.8, 2.79, 10.63], [-5.85, 0.07, 10.58], [-7.8, 5.5, 10.59], [-5.85, 4.14, 11.97], [-5.85, 1.38, 11.97], [0.0, 0.0, 13.35], [-5.85, 2.76, 13.35], [0.0, 2.76, 13.35], [-5.85, 1.38, 14.73], [-5.85, 4.14, 14.73], [0.0, 2.76, 16.11], [-5.85, 0.0, 16.11], [0.0, 0.0, 16.11], [-5.85, 4.14, 17.49], [-5.85, 1.38, 17.49], [0.0, 0.0, 18.87], [-5.85, 2.76, 18.87], [0.0, 2.76, 18.87], [-5.79, 1.41, 20.29], [-5.88, 4.18, 20.21], [-0.01, 2.75, 21.58], [-5.87, 5.51, 21.62], [-7.79, 0.12, 21.59], [-6.01, 4.02, 22.91], [-5.73, 1.28, 23.11], [-0.01, 5.51, 24.17], [-5.85, 2.8, 24.41], [-7.79, 2.4, 24.51], [-6.26, 4.24, 25.57], [-6.0, 3.45, 45.06], [-1.82, 3.46, 45.06], [-3.91, 2.81, 44.37], [-0.01, 0.54, 44.65], [-1.84, 5.27, 44.21], [-5.98, 5.28, 44.22], [-3.91, 4.93, 44.04], [-0.01, 2.61, 44.08], [-5.33, 1.54, 43.13], [-2.48, 1.54, 43.13], [-6.35, 4.43, 42.46], [-1.46, 4.43, 42.46], [-3.91, 0.09, 41.79], [-0.0, 1.97, 41.8], [-1.93, 2.67, 41.44], [-5.88, 2.68, 41.44], [-3.91, 3.4, 41.2], [-0.01, 5.37, 41.05], [-5.34, 1.04, 40.29], [-2.48, 1.02, 40.29], [-6.38, 3.79, 39.7], [-1.43, 3.75, 39.7], [-3.91, 2.62, 38.94], [-0.02, 0.67, 38.89], [-1.96, 5.47, 38.58], [-5.86, 5.47, 38.58], [-3.9, 4.75, 38.27], [-0.01, 2.8, 38.22], [-5.34, 1.63, 37.46], [-2.48, 1.66, 37.46], [-6.38, 4.42, 36.82], [-1.43, 4.39, 36.83], [-3.91, 0.05, 36.07], [-7.8, 1.99, 36.01], [-1.95, 2.71, 35.71], [-5.86, 2.71, 35.71], [-3.92, 3.42, 35.4], [-0.0, 5.37, 35.35], [-5.34, 0.99, 34.59], [-2.48, 1.02, 34.59], [-6.38, 3.79, 33.95], [-1.43, 3.75, 33.95], [-3.91, 2.62, 33.19], [-0.02, 0.67, 33.14], [-1.96, 5.47, 32.83], [-5.86, 5.47, 32.83], [-3.9, 4.75, 32.53], [-0.01, 2.8, 32.47], [-5.34, 1.63, 31.71], [-2.48, 1.66, 31.71], [-6.38, 4.41, 31.11], [-1.43, 4.42, 31.1], [-3.91, 0.06, 30.32], [-0.01, 2.0, 30.3], [-1.96, 2.73, 29.99], [-5.85, 2.72, 29.99], [-3.91, 3.44, 29.63], [-0.0, 5.38, 29.65], [-5.33, 1.04, 28.89], [-2.48, 1.04, 28.89], [-6.4, 3.81, 28.3], [-1.42, 3.81, 28.3], [-3.9, 2.67, 27.43], [-0.0, 0.64, 27.42], [-1.99, 5.47, 27.18], [-5.82, 5.47, 27.19], [-3.91, 4.8, 26.94], [-0.01, 2.81, 26.84], [-5.49, 1.69, 26.02], [-2.31, 1.69, 26.02]], "relaxed_positions_A": [[-1.95, 4.44, 6.78], [-3.9, 0.07, 7.86], [-1.95, 3.03, 7.8], [-3.9, 2.6, 7.68], [-1.95, 1.2, 9.09], [-1.95, 3.96, 9.35], [-3.9, 2.79, 10.63], [-1.95, 0.07, 10.58], [-3.9, 5.5, 10.59], [-1.95, 4.14, 11.97], [-1.95, 1.38, 11.97], [-3.9, 0.0, 13.35], [-1.95, 2.76, 13.35], [-3.9, 2.76, 13.35], [-1.95, 1.38, 14.73], [-1.95, 4.14, 14.73], [-3.9, 2.76, 16.11], [-1.95, 0.0, 16.11], [-3.9, 0.0, 16.11], [-1.95, 4.14, 17.49], [-1.95, 1.38, 17.49], [-3.9, 0.0, 18.87], [-1.95, 2.76, 18.87], [-3.9, 2.76, 18.87], [-2.0, 1.42, 20.29], [-1.92, 4.18, 20.2], [-3.91, 2.75, 21.64], [-1.97, 5.5, 21.63], [-3.9, 5.4, 21.64], [-1.8, 4.04, 22.9], [-2.07, 1.29, 23.11], [-3.91, 0.04, 24.44], [-1.99, 2.8, 24.41], [-3.9, 3.03, 24.3], [-1.57, 4.23, 25.57], [-5.85, 4.44, 6.78], [-7.8, 0.07, 7.86], [-5.85, 3.03, 7.8], [-7.8, 2.6, 7.68], [-5.85, 1.2, 9.09], [-5.85, 3.96, 9.35], [-7.8, 2.79, 10.63], [-5.85, 0.07, 10.58], [-7.8, 5.5, 10.59], [-5.85, 4.14, 11.97], [-5.85, 1.38, 11.97], [0.0, 0.0, 13.35], [-5.85, 2.76, 13.35], [0.0, 2.76, 13.35], [-5.85, 1.38, 14.73], [-5.85, 4.14, 14.73], [0.0, 2.76, 16.11], [-5.85, 0.0, 16.11], [0.0, 0.0, 16.11], [-5.85, 4.14, 17.49], [-5.85, 1.38, 17.49], [0.0, 0.0, 18.87], [-5.85, 2.76, 18.87], [0.0, 2.76, 18.87], [-5.8, 1.41, 20.29], [-5.88, 4.18, 20.2], [-0.01, 2.74, 21.59], [-5.85, 5.51, 21.63], [-7.8, 0.12, 21.6], [-6.0, 4.04, 22.91], [-5.73, 1.29, 23.1], [-0.01, 5.51, 24.18], [-5.84, 2.8, 24.4], [-7.8, 2.42, 24.47], [-6.24, 4.24, 25.57], [-6.0, 3.46, 45.12], [-1.81, 3.46, 45.12], [-3.91, 2.81, 44.43], [-0.0, 0.55, 44.71], [-1.84, 5.28, 44.27], [-5.97, 5.28, 44.27], [-3.91, 4.94, 44.09], [-0.0, 2.62, 44.13], [-5.33, 1.55, 43.18], [-2.48, 1.55, 43.18], [-6.35, 4.44, 42.52], [-1.46, 4.44, 42.52], [-3.91, 0.1, 41.85], [-0.0, 1.98, 41.86], [-1.93, 2.68, 41.5], [-5.88, 2.68, 41.5], [-3.91, 3.41, 41.25], [-0.0, 5.38, 41.11], [-5.33, 1.05, 40.34], [-2.48, 1.03, 40.35], [-6.38, 3.79, 39.76], [-1.43, 3.76, 39.75], [-3.9, 2.62, 38.99], [-0.02, 0.67, 38.94], [-1.95, 5.48, 38.64], [-5.86, 5.48, 38.64], [-3.89, 4.76, 38.33], [-0.0, 2.81, 38.28], [-5.34, 1.64, 37.51], [-2.48, 1.67, 37.52], [-6.38, 4.43, 36.88], [-1.43, 4.4, 36.89], [-3.91, 0.05, 36.12], [-7.8, 2.0, 36.07], [-1.95, 2.72, 35.76], [-5.86, 2.72, 35.76], [-3.92, 3.43, 35.46], [-0.0, 5.38, 35.41], [-5.33, 1.0, 34.65], [-2.47, 1.03, 34.64], [-6.38, 3.79, 34.01], [-1.43, 3.76, 34.0], [-3.9, 2.62, 33.25], [-0.02, 0.67, 33.2], [-1.95, 5.48, 32.89], [-5.86, 5.48, 32.89], [-3.89, 4.76, 32.58], [-0.0, 2.81, 32.53], [-5.34, 1.64, 31.77], [-2.48, 1.67, 31.77], [-6.35, 4.42, 31.15], [-1.46, 4.43, 31.14], [-3.9, 0.06, 30.37], [-0.0, 2.03, 30.31], [-1.96, 2.73, 30.03], [-5.85, 2.73, 30.03], [-3.91, 3.42, 29.68], [0.0, 5.38, 29.66], [-5.36, 1.05, 28.9], [-2.45, 1.06, 28.9], [-6.37, 3.81, 28.32], [-1.44, 3.81, 28.32], [-3.9, 2.66, 27.45], [-0.0, 0.6, 27.39], [-1.99, 5.47, 27.19], [-5.82, 5.47, 27.19], [-3.9, 4.84, 26.96], [-0.0, 2.8, 26.85], [-5.52, 1.68, 26.01], [-2.28, 1.68, 26.01]], "largest_force_eV_per_A": 0.02}, "notes_on_the_results": {"warnings": ["SrTiO₃'s bare levels, and so the dipole, are those of its partly filled plane, and may be far from a real surface's. So may the line-up, where the crystals hardly bond."]}, "run_times": ["structure search with the learned potential PET-MAD and D3 (140 atoms): 255 s on 16 vCPUs (AMD EPYC).", "r²SCAN+rVV10 potentials and edges of a bulk crystal in our DFT code (5 atoms): 4 s on 16 vCPUs (AMD EPYC).", "HSE06 band edges of a bulk crystal in our DFT code (5 atoms): 5 s on 16 vCPUs (Intel Xeon).", "r²SCAN+rVV10 potentials and edges of a bulk crystal in our DFT code (20 atoms): 10 s on 16 vCPUs (AMD EPYC).", "HSE06 band edges of a bulk crystal in our DFT code (20 atoms): 62 s on 60 vCPUs (AMD EPYC).", "r²SCAN+rVV10 relaxation of a slab in our DFT code, 2 runs (70 to 140 atoms): 114 to 937 s each on 16 vCPUs (AMD EPYC).", "r²SCAN+rVV10 single point of a slab in our DFT code, 2 runs (70 to 140 atoms): 65 to 1,675 s each on 16 vCPUs (AMD EPYC, Intel Xeon).", "r²SCAN+rVV10 relaxation of a slab in our DFT code (70 atoms): 46 s on 16 vCPUs (AMD EPYC).", "r²SCAN+rVV10 single point of a slab in our DFT code (70 atoms): 46 s on 16 vCPUs (AMD EPYC)."]}